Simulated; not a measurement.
{"formula": "Sr5TaN5", "space_group": "Pbcm", "property": "band gap", "method": {"name": "HSE06, without phonons or spin–orbit coupling, but for the values that name the coupling", "program": "dft", "known_error": "In our tests on 150 semiconductors to which it gave 1 to 4 eV, HSE06 missed the measured gap by 0.3 eV on average, and was up to about 1 eV too narrow in ionic ones."}, "notes": ["The change that spin–orbit coupling makes to the gap is from HSE06 made self-consistent with it.", "Coordinates of k are in the reciprocal axes of the conventional cell."], "values": {"band_gap_eV": 2.06, "gap_type": "indirect", "valence_top_at": "zone-boundary point k = (0.5, 0, 0)", "conduction_bottom_at": "Γ", "least_direct_gap_eV": 2.11, "least_direct_gap_at": "Γ", "band_gap_with_spin_orbit_eV": 2.06, "least_direct_gap_with_spin_orbit_eV": 2.11}, "structure": {"cell": {"a": 6.455, "b": 17.897, "c": 7.287}, "sites": [["Sr", "4c", 0.0408, 0.25, 0], ["Sr", "4d", 0.1864, 0.0802, 0.25], ["Sr", "4d", 0.4955, 0.7346, 0.25], ["Sr", "8e", 0.2902, 0.5751, 0.0066], ["Ta", "4d", 0.2791, 0.4068, 0.25], ["N", "4d", 0.0021, 0.9484, 0.25], ["N", "4d", 0.1427, 0.676, 0.25], ["N", "4d", 0.4751, 0.4889, 0.25], ["N", "8e", 0.3517, 0.1539, 0.5321]], "relaxed_in": "r²SCAN", "starting_structure": "a guess, made by putting other elements into another crystal's structure, and relaxing or resizing it with learned potentials"}, "ground_state": {"method": "r²SCAN", "program": "dft", "energy_above_hull_meV_per_atom": 0, "band_gap_eV": 1.51, "band_gap_with_spin_orbit_eV": 1.51, "magnetic_order": "none"}, "run_times": {"this_property": ["HSE06 single point with band energies, 2 runs (44 atoms): 46 s (9 k-points, bands at 1 k-point) and 47 s (12 k-points, bands at 7 k-points) on 32 vCPUs (AMD EPYC).", "HSE06+SOC single point with band energies (44 atoms, 9 k-points, bands at 1 k-point): 3.0 min on 32 vCPUs (AMD EPYC).", "Together these used 2.5 vCPU-hours."]}}